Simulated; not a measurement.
{"property": "segregation of a dopant, solute or vacancy to a planar fault", "host": "Ge", "host_structure": "diamond-cubic", "fault": "intrinsic stacking fault on (1 1 1)", "guest": "N on a site of Ge, neutral, with its carrier, as in a heavily doped crystal", "series": ["Guests on sites of Ge at the intrinsic stacking fault on (1 1 1) in diamond-cubic Ge"], "definition": "A segregation energy is that of the cell with the guest at a site, less that with it at the reference, 12.7 Å from the fault's middle. A negative one means that the fault binds the guest. The record is for this charge alone, which needn't be the stable one. The dopant's carrier stays in the cell, at 2.3×10²⁰ per cm³, so a shallow one stands for a heavily doped crystal, and not for a lone neutral dopant.", "method": "r²SCAN in VASP 6.6.1, with plane waves and PAW, in a fixed periodic cell of 192 sites, in which the faults lie 26 Å apart and the guest 13.9 Å from its images. The learned potential PET-MAD, which knows no charge, relaxed 20 starts, with the guest or its neighbours pushed off each site. r²SCAN relaxed every atom, from each ideal site, shaken and without symmetry. It took the PAW files Ge and N, and our own optimiser moved the atoms. Any Bader charges are critic2's, on VASP's grid, and any moments are within the PAW spheres. The plane waves had a cutoff of 500 eV, with Gaussian smearing of 0.05 eV, and energies are taken to zero width. It was relaxed on 3×3×1 k-points, and its energy is on 5×5×2. Each final structure was run with and without spin, on the coarser mesh, unless it had closed shells and a gap of over 0.4 eV, and the lower state kept. HSE06 and PBEsol repeated the main sites as single points on r²SCAN's structures, at 500 and 500 eV. The structures were scaled by 1.004 for PBEsol, which brings the pure host to that functional's own volume. HSE06 began from r²SCAN's spin, at the one k-point (¼, ¼, ¼) and with a coarser grid for the orbitals, and its energies add r²SCAN's change from those to its own mesh and grid. There is no spin–orbit coupling, and no vibration or temperature. Neighbours are listed out to 3.00 Å, or to 1.22 times the nearest one's distance if that is more. The clean fault's and the perfect crystal's values are from smaller cells, with their own meshes and cutoffs.", "known_errors": "No segregation energy has been checked against a measurement. Wider or longer cells moved ten guests' energies by 0.003 eV (3%) on average, and at most by 0.019. A search with about three times the starts, and harder shakes, changed one of 32 cases drawn at random by over 0.01 eV: an interstitial H, by 0.08. None of those guests had a lone pair. Any checks and tests that are quoted were made in another program, our DFT code, on like cells. On 33 cases in semiconductors, the two programs' segregation energies differed on average by 0.005 eV (2%) in r²SCAN and 0.004 (2%) in HSE06, and at most by 0.04 of 1.5 eV.", "doubts": ["Some of these results are doubtful; see the notes after them."], "segregation_energy_on_the_site_nearest_the_fault's_middle_eV": {"r2SCAN": -0.049, "HSE06": -0.061, "PBEsol": -0.055}, "agreement": "The methods agree on the sign. They span 0.012, or 22% of their mean size.", "sites": [{"height_ang": -0.41, "segregation_energy_eV": {"r2SCAN": -0.049, "HSE06": -0.061, "PBEsol": -0.055}, "r2SCAN": {"without_the_guest": {"stacking": "hexagonal", "neighbours_ang": "3 Ge at 2.462, 1 Ge at 2.476"}, "neighbours_ang": "3 Ge at 2.131, 1 Ge at 2.169", "move_off_the_site_ang": 0.02, "bader_charge_e": -1.2, "segregation_on_the_coarser_mesh_eV": -0.053}}, {"height_ang": -2.89, "segregation_energy_eV": {"r2SCAN": 0.019, "HSE06": 0.009, "PBEsol": 0.009}, "r2SCAN": {"without_the_guest": {"stacking": "hexagonal", "neighbours_ang": "3 Ge at 2.460, 1 Ge at 2.476"}, "neighbours_ang": "3 Ge at 2.130, 1 Ge at 2.183", "move_off_the_site_ang": 0.01, "bader_charge_e": -1.2, "segregation_on_the_coarser_mesh_eV": 0.019}}, {"height_ang": -3.71, "segregation_energy_eV": {"r2SCAN": -0.046}, "r2SCAN": {"without_the_guest": {"stacking": "cubic", "neighbours_ang": "4 Ge at 2.460"}, "neighbours_ang": "1 Ge at 2.126, 3 Ge at 2.142", "move_off_the_site_ang": 0.0, "bader_charge_e": -1.2, "segregation_on_the_coarser_mesh_eV": -0.039}}, {"height_ang": -10.27, "segregation_energy_eV": {"r2SCAN": 0.001}, "r2SCAN": {"without_the_guest": {"stacking": "cubic", "neighbours_ang": "4 Ge at 2.459"}, "neighbours_ang": "1 Ge at 2.133, 3 Ge at 2.142", "move_off_the_site_ang": 0.0, "bader_charge_e": -1.2, "segregation_on_the_coarser_mesh_eV": -0.005}}, {"height_ang": -12.73, "role": "the reference", "stands_at_eV": 0.0, "r2SCAN": {"without_the_guest": {"stacking": "cubic", "neighbours_ang": "4 Ge at 2.459"}, "neighbours_ang": "1 Ge at 2.132, 3 Ge at 2.142", "move_off_the_site_ang": 0.01, "bader_charge_e": -1.2}}], "relaxation_volume_at_the_reference_from_the_cell's_pressure_r2SCAN_ang3": -21.6, "clean_fault_r2SCAN": {"energy_mJ_per_m2": 77.3, "expansion_along_the_normal_ang": 0.038, "volume_for_each_site_ang3": 22.94}, "perfect_crystal_r2SCAN": {"space_group": "Fd-3m (227)", "unstrained_cell_to_which_the_indices_refer": {"a_ang": 5.68, "b_ang": 5.68, "c_ang": 5.68, "alpha": 90.0, "beta": 90.0, "gamma": 90.0}, "bulk_modulus_at_fixed_shape_and_sites_GPa": 73, "unstrained_gap_on_its_own_denser_mesh_eV": 0.37}, "structures_r2SCAN": {"about": "The atoms are those nearest the guest, in Å from it, with z along the fault's normal.", "cell_ang": [[12.049, -6.957, 0.0], [0.0, 13.913, 0.0], [0.0, 0.0, 26.272]], "at_a_height_of_-0.41_ang": ["N 0.000 0.000 0.000", "Ge 0.002 -2.010 0.703", "Ge 1.742 1.005 0.704", "Ge -1.741 1.006 0.704", "Ge 0.002 0.000 -2.169", "Ge -1.976 -3.386 -0.022", "Ge -3.921 -0.019 -0.022", "Ge 1.945 3.406 -0.022", "Ge 1.980 -3.386 -0.022", "Ge -1.943 3.407 -0.022", "Ge 3.923 -0.019 -0.022", "Ge 0.002 -2.254 3.217", "Ge -1.951 1.128 3.218", "Ge 1.955 1.128 3.217", "Ge -1.971 1.140 -3.219", "Ge 0.003 -2.278 -3.220", "Ge 1.975 1.139 -3.219", "Ge 0.002 0.000 4.168"], "at_the_reference": ["N 0.000 0.000 0.000", "Ge 0.000 0.000 2.132", "Ge 1.748 1.010 -0.713", "Ge 0.000 -2.020 -0.713", "Ge -1.750 1.011 -0.713", "Ge -1.971 -1.138 3.184", "Ge 1.969 -1.138 3.185", "Ge -0.001 2.275 3.184", "Ge 1.951 1.127 -3.207", "Ge 0.000 -2.252 -3.207", "Ge -1.952 1.128 -3.207", "Ge 1.953 3.408 0.001", "Ge 3.927 -0.012 0.001", "Ge -1.975 -3.395 0.001", "Ge 1.974 -3.395 0.001", "Ge -3.928 -0.011 0.001", "Ge -1.954 3.408 0.002"]}, "notes_on_the_results": {"doubts": ["In HSE06 a structure had a closed gap at its one k-point."]}, "run_times": ["r²SCAN relaxation of the perfect crystal, in VASP (2 atoms): 169 s on 16 vCPUs (AMD EPYC).", "r²SCAN relaxation of a fault, with single points of it and of the perfect crystal, in VASP (16 atoms): 243 s on 32 vCPUs (AMD EPYC).", "a search of a guest's sites and forms on the learned potential PET-MAD (192 atoms): 66 s on 16 vCPUs (Intel Xeon).", "r²SCAN runs of the wide cell without a guest, in VASP, 2 runs (192 atoms): 3,731 to 3,883 s each on 32 vCPUs (AMD EPYC).", "r²SCAN relaxation and single point of a guest at one site, in VASP, 5 runs (192 atoms): 15,338 to 29,170 s each on 32 vCPUs (AMD EPYC, Intel Xeon).", "HSE06 single points on r²SCAN's structures, in VASP, 3 runs (192 atoms): 3,438 to 4,415 s each on 32 vCPUs (AMD EPYC, Intel Xeon).", "PBEsol search for the perfect crystal's volume, in VASP (2 atoms): 15 s on 16 vCPUs (AMD EPYC).", "PBEsol single points on r²SCAN's structures, in VASP, 3 runs (192 atoms): 8,799 to 11,062 s each on 32 vCPUs (AMD EPYC, Intel Xeon)."]}